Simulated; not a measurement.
{"reaction": "AlH(CH3)2 + SiH4 → AlH2(CH3) + SiH3CH3", "what": "Exchange of ligands in the gas: CH3 on Al changes places with H on the Si of SiH4.", "about": "One reaction of two uncharged molecules in the gas. The first is a precursor for atomic layer or chemical vapour deposition, a fragment of one or the product of its earlier exchanges, and the other a co-reactant, etchant, by-product or radical that it may meet. Such reactions run where doses overlap, and are only analogues of those on a surface. The reaction was listed by rule, so the same pair may react faster in another way, and its molecules may never have been made. Each is taken as a monomer, though some, such as BH3 and many of Al's, dimerise. Formulas show which atoms are joined, and no multiple bonds.", "method": {"program": "PySCF 2.15.1, in Gaussian basis sets with density fitting. Elements beyond Kr have scalar-relativistic core potentials, and lighter ones no relativity.", "search": "The learned potential OrbMol-v2 searched each molecule's shapes, conformers and spins. It sought the path from random guesses with the bonds half made, and by drawing the free molecules together, and followed each saddle down on both sides. Isomers of one complex are taken to interconvert freely.", "structures": "The lowest few forms of each molecule and the lowest path's saddles were relaxed in ωB97X-D3(BJ), in def2-TZVP with def2-SVP on C and H. So were that path's intermediates, and the reactants' complex and the deepest one where the potential binds them by over 34 kJ/mol, in one whole spin. That functional also gave the harmonic vibrations (by finite differences), the dipoles, the Mayer bond orders and the Hirshfeld charges, whose free atoms are spherical, spin-restricted Hartree–Fock ones.", "energies": "Single points on those structures in def2-TZVPD, with no counterpoise correction. ωB97M-V is the main method, and each molecule has the spin that is lowest in it. Open shells are unrestricted, and so is a singlet saddle, pair's complex or molecule with a partly filled d shell, where ωB97X-D3(BJ) finds that lower. Those states were tested for stability only in that functional, from which the others start. The d⁰ molecules of Cr, Ru and Os were tested too, unless a doubt says otherwise, but are taken as open shells only where all four functionals prefer that by 8 kJ/mol or more, since exact exchange favours it. Other singlet molecules are restricted and untested. r²SCAN has no exact exchange, and usually puts barriers too low. Spin–orbit coupling is left out, but for the levels of free O, OH and halogen atoms, which are from separate first-order PBE0 runs in our DFT code.", "CCSD(T)": "On restricted Hartree–Fock orbitals with a frozen core, in def2-TZVPP, plus MP2's change on going to def2-QZVPP. It isn't extrapolated to a complete basis. Transition metals' outer s and p shells, and the d shells of Ga to Br and In to I, are correlated in these valence bases with no counterpoise correction, which overbinds their saddles and complexes (by up to 26 kJ/mol, or 39%, in a few tests in MP2).", "thermal_terms": "Ideal gases at 1 bar, of rigid rotors with unscaled harmonic vibrations, each in one conformer. The entropy of modes under about 100 cm⁻¹ is damped by Grimme's formula. All the methods share these terms.", "rates": "Transition-state theory from the free reactants over each saddle, with Eckart's tunnelling. That is in series with their meeting, as hard spheres 5 Å across, and with the products' parting, by detailed balance with such a meeting (or for a single product, with its falling apart at kT/h). They're forward rates, in the limit of high pressure, with any complex in a steady state. An error of 10 kJ/mol changes one eightfold at 300 °C. The shared entropies' error can be tenfold too, and isn't in the spread."}, "known_errors": ["Against measurements on small molecules, ωB97M-V missed three of our five marks. Its reaction enthalpies are off by 7 kJ/mol on average (8%) in 27 cases with no transition metal, which passed, and by 20 (24%) in 14 with one, which missed. Its 16 rates of abstraction are off threefold on average, which passed. Its 12 other rates are off twentyfold, and their changes between like cases by 106%, which missed. The worst are its only two of transition metals: Ti(NMe2)4 with NH3 is ten million times too slow, for no known reason, and Fe(CO)4 with H2, which changes spin, 20,000 times too fast. Its 20 activation energies are off by 7 kJ/mol (42%), which missed. In that order CCSD(T), which lacks that Ti case, is off by 6%, 16%, elevenfold, eightfold and 21%. Four more cases have no calculated rate. Nearly all the rates are of silanes and germanes, and none is of Mo, W, Ru, Rh or Ir, nor of an exchange between centres, a silylation, an addition to an oxo or a transfer of O.", "In 47 random cases with a rate, most of them small, a separate search from other random starts gave one over ten times higher in 1 (2%), by 300,000 times, and over ten times lower in 2.", "DFT refines only the potential's lowest saddle for a stage, unless that fails. "], "molecules": {"AlH(CH3)2": {"spin": "singlet", "reacting_bonds": ["Al–C 1.95 Å, order 1.06"], "charges_e": ["Al +0.55"], "dipole_D": 0.75, "symmetry_number": 2}, "SiH4": {"spin": "singlet", "reacting_bonds": ["Si–H 1.48 Å, order 0.96"], "charges_e": ["Si +0.29"], "dipole_D": 0.0, "symmetry_number": 12}, "AlH2(CH3)": {"spin": "singlet", "reacting_bonds": ["Al–H 1.59 Å, order 0.95"], "charges_e": ["Al +0.52"], "dipole_D": 0.82, "symmetry_number": 2}, "SiH3CH3": {"spin": "singlet", "reacting_bonds": ["Si–C 1.87 Å, order 1.10"], "charges_e": ["Si +0.31"], "dipole_D": 0.83, "symmetry_number": 3}}, "reaction_enthalpy_at_298_K_kJ_mol": {"ωB97M-V": 3.7, "PW6B95-D3(BJ)": 4.0, "PBE0-D3(BJ)": 3.2, "r²SCAN-D4": 5.1, "CCSD(T)": 4.2, "range": "1.9 kJ/mol, of values near zero", "signs": "agree"}, "of_which_zero_point_kJ_mol": 2.0, "reaction_entropy_at_298_K_J_mol_K": 3.4, "ωB97M-V_reaction_free_energy_at_1_bar_kJ_mol": {"100 °C": 2.1, "200 °C": 1.3, "300 °C": 0.4, "400 °C": -0.5}, "paths": [{"whole_spin": "singlet", "tries": 128, "path": "The lowest found. A lower one may exist.", "stages": [{"saddle_between": "the reactants' complex and the products' complex, by descents on the potential, whose saddle is like this one", "imaginary_mode_cm-1": "371i", "enthalpy_over_the_free_reactants_at_298_K_kJ_mol": {"ωB97M-V": 90.8, "PW6B95-D3(BJ)": 80.6, "PBE0-D3(BJ)": 75.1, "r²SCAN-D4": 75.7, "CCSD(T)": 93.9, "range": "18.8 kJ/mol, 23% of their mean size", "signs": "agree"}, "of_which_zero_point_kJ_mol": 14.4, "entropy_at_298_K_J_mol_K": -162.0, "parting": ["Al–C 2.09 Å, order 0.60", "Si–H 1.68 Å, order 0.46"], "forming": ["Al–H 1.67 Å, order 0.45", "Si–C 2.24 Å, order 0.55"], "other_bonds_between_the_two": ["Al–Si 2.61 Å, order 0.33"], "charge_on_the_first_reactants_atoms_e": 0.03, "structure_Å": "Al 0.00 0.00 0.00; C 1.82 0.49 -0.50; H 2.42 0.78 0.38; H 1.82 1.35 -1.19; H 2.35 -0.33 -1.00; C -0.81 1.47 1.24; H -0.29 2.11 1.96; H -0.66 1.99 0.27; H -1.90 1.52 1.43; H -1.17 -0.44 -0.98; Si -0.36 -0.27 2.58; H 1.06 -0.04 2.95; H -1.21 0.58 3.47; H -0.83 -1.62 3.02; H 0.05 -1.15 1.20"}]}], "rates": {"°C": [100, 200, 300, 400], "log10_rate_constant_cm3_per_molecule_and_s": {"ωB97M-V": [-27.5, -24.6, -22.7, -21.3], "PW6B95-D3(BJ)": [-26.1, -23.5, -21.7, -20.5], "PBE0-D3(BJ)": [-25.3, -22.8, -21.2, -20.0], "r²SCAN-D4": [-25.4, -22.9, -21.3, -20.1], "CCSD(T)": [-27.9, -24.9, -22.9, -21.5], "range": [2.6, 2.1, 1.7, 1.5]}, "ωB97M-V_log10_chance_per_collision": [-18.2, -15.3, -13.4, -12.1], "ωB97M-V_limited_at_300_°C_by": "a saddle", "ωB97M-V_tunnelling_factor_at_the_highest_saddle": [1.1, 1.1, 1.0, 1.0]}, "run_times": ["search over shapes, conformers and spins, with the learned potential OrbMol-v2, 4 runs (5 to 10 atoms): 13 to 23 s each on 4 vCPUs (AMD EPYC, Intel Xeon).", "ωB97X-D3(BJ) relaxations and vibrations, and single points in four functionals, in PySCF, 4 runs (5 to 10 atoms): 24 to 106 s each on 4 vCPUs (AMD EPYC).", "search for a reaction's path, with the learned potential OrbMol-v2, 2 runs (15 atoms): 263 to 353 s each on 16 vCPUs (AMD EPYC, Intel Xeon).", "ωB97X-D3(BJ) saddle search and vibrations, and single points in four functionals, in PySCF (15 atoms): 195 s on 8 vCPUs (AMD EPYC).", "CCSD(T) in a triple-zeta basis, and MP2 in that and a quadruple-zeta one, in PySCF (15 atoms): 363 s on 8 vCPUs (AMD EPYC).", "CCSD(T) in a triple-zeta basis, and MP2 in that and a quadruple-zeta one, in PySCF, 4 runs (5 to 10 atoms): 32 to 158 s each on 4 vCPUs (AMD EPYC)."]}